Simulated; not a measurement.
{"formula": "Fr2Pa2S5", "space_group": "Cmce", "property": "orbital make-up of the electronic states", "method": {"name": "r²SCAN+rVV10, with Löwdin's projections of the states", "program": "our DFT code", "known_error": "In our tests on 61 crystals, our DFT code and VASP agreed within 0.05 eV on a centre and 1 point on a share nine times in ten, but another choice of orbitals often changes a share by 10 to 60% of itself, and typically moves a centre by 0.1 eV, or by 0.3 for an early metal's d and 0.7 for a metal's p."}, "notes": ["Our DFT code projects the states on free atoms' orbitals, made orthogonal by Löwdin's method, and our own script averages over energy, so counts and shares are approximate.", "A shell's centre is the mean energy of the middle 80% of its filled states, over all its element's atoms, and its marks are the means around their 10% and 90% points. Its count includes its share of the bonds, so a formally empty shell has one too.", "Energies are from the valence-band top, and states are counted down to −12 eV, or −17 for Pa 6d and S 3p. A shell may have gaps between its marks, so its centre is a mean and needn't be a level. Weight in a distant band can pull a mark far out, and the centre too.", "In reality the 5f states of Pa are much changed by spin–orbit coupling and by correlation, which are left out, so their figures are only a rough guide.", "The shares of the highest filled and the lowest empty state are means over any states that are degenerate with them. Those within 0.3 eV can differ, since a flatter band nearby can outweigh that state.", "The rest of the states lies in shells that aren't named, such as most elements' outer s, or in no orbital, as between the atoms. Most metals' empty p shells aren't projected on, so their neighbours' counts and shares take in part of that weight.", "The d shell of Pa is wide enough to take in part of the neighbours' states, so its weight in the filled states can be too high.", "The remaining notes are on the crystal's structure and ground state.", "Nearly all the compounds of Fr from which the hull is built are copies of like elements' compounds, so a missing competing phase is likelier than usual.", "Few compounds of Pa have been made, so a missing competing phase is likelier than usual.", "A partly filled 5f shell has several states in r²SCAN, and a calculation can end in one that is up to 0.1 eV per atom above the lowest, with another gap and another ranking of the magnetic orders.", "r²SCAN puts the filled 5f levels of protactinium too high and the empty ones too low, so the real gap may be much wider than r²SCAN's.", "The ground state's two gaps alone don't show whether spin–orbit coupling has inverted the bands.", "r²SCAN+rVV10 can choose the wrong magnetic order, or give one to a crystal that really has none."], "caution": "The crystal's structure or ground state is in some doubt; see the notes after the results.", "values": {"filled_shells": {"Pa 6d": {"electrons_per_atom": 2.5, "centre_eV": null, "lower_mark_eV": null, "upper_mark_eV": -2.4}, "Pa 5f": {"electrons_per_atom": 1.7, "centre_eV": -1.84, "lower_mark_eV": -4.1, "upper_mark_eV": -0.1}, "S 3p": {"electrons_per_atom": 4.6, "centre_eV": -3.68, "lower_mark_eV": -5.3, "upper_mark_eV": -2.3}}, "shares_within_0.3_eV_of_the_valence_band_top_percent": {"Pa 5f": 89, "Pa 6d": 6, "S 3p": 3, "the rest": 2}, "shares_within_0.3_eV_of_the_conduction_band_bottom_percent": {"Pa 5f": 81, "Pa 6d": 11, "S 3p": 5, "the rest": 4}, "shares_of_the_highest_filled_state_percent": {"Pa 5f": 93, "Pa 6d": 3, "S 3p": 3, "the rest": 1}, "shares_of_the_lowest_empty_state_percent": {"Pa 6d": 60, "Pa 5f": 25, "S 3p": 3, "the rest": 12}, "other_spins_edge_below_the_valence_band_top_eV": 1.68, "other_spins_edge_above_the_conduction_band_bottom_eV": 0.0, "top_and_bottom_have_opposite_spins": false}, "structure": {"cell": {"a": 17.151, "b": 7.669, "c": 7.675}, "sites": [["Fr", "8d", 0.2094, 0, 0], ["Pa", "8f", 0, 0.1603, 0.3397], ["S", "4a", 0, 0, 0], ["S", "16g", 0.1003, 0.1448, 0.6446]], "relaxed_in": "r²SCAN+rVV10", "starting_structure": "a guess, made by putting other elements into another crystal's structure, with its cell estimated from like compounds, by learned potentials and a fit to DFT's volumes"}, "ground_state": {"method": "r²SCAN+rVV10", "program": "our DFT code", "energy_above_hull_meV_per_atom": 0, "magnetic_order": "ferromagnetic", "kind_of_order_is_decided_in_this_method": false}, "notes_on_the_results": {"notes": ["Part of Pa 6d lies far down, among the s bands, which pull its lower mark down to −13.4 eV, and can pull its centre too, which comes out at −5.77 eV, so neither is given as a value.", "The remaining notes are on the crystal's structure and ground state.", "The ground state's moments on protactinium are the spins alone, without the orbital moments that spin–orbit coupling brings. The real moments on protactinium, and their order, may be quite different, or they may vanish.", "The magnetic order is undecided, since the lowest states are too close to rank with confidence."]}, "run_times": {"this_property": ["Our DFT code, r²SCAN+rVV10 single point with density of states (18 atoms, 4×4×4 k-mesh, 8×8×8 k-mesh for the density of states, spin-polarised): 3.5 min on 16 vCPUs (Intel Xeon)."]}}